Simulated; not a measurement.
{"title": "A molecule breaks one of a surface atom's bonds (the etchant: H₂O; the proton's relay: none; the surface: amorphous Si₃N₄ with 4.3 F and 4.3 NH per nm²; the site: 2; the bond: to *N (a back bond); the atom's end groups: F₃; the atom's bonds to the solid: 1; the earlier steps: 2 × HF)", "sort": "a molecule breaks one of a surface atom's bonds", "series": [{"series": "A molecule breaks one of a surface atom's bonds (the proton's relay: none; the surface: amorphous Si₃N₄ with 4.3 F and 4.3 NH per nm²; the site: 2; the bond: to *N (a back bond); the atom's end groups: F₃; the atom's bonds to the solid: 1; the earlier steps: 2 × HF)", "what_changes": "the etchant", "here": "H₂O"}, {"series": "A molecule breaks one of a surface atom's bonds (the etchant: H₂O; the proton's relay: none; the atom's end groups: F₃; the atom's bonds to the solid: 1; the earlier steps: 2 × HF; the kind of bond: one to the solid)", "what_changes": "the surface and its site", "here": "amorphous Si₃N₄ with 4.3 F and 4.3 NH per nm²; site 2; (*N)SiF₃; bond to *N (a back bond)"}, {"series": "A molecule breaks one of a surface atom's bonds (the etchant: H₂O; the proton's relay: none; the surface: amorphous Si₃N₄ with 4.3 F and 4.3 NH per nm²; the site: 2; the atom's end groups at first: F; the kind of bond: one to the solid; the earlier steps' gas: HF)", "what_changes": "the number of earlier steps on that atom, and where an atom has unlike bonds the one that breaks", "here": "2, (*N)SiF₃, bond to *N (a back bond)"}], "method": "The structures were to be converged with r²SCAN+rVV10 on a slab, in VASP 6.6.1, after any search for them with a learned potential.", "no_result": "The potential found no product of an earlier step that holds together. ", "run_times": ["search for the lowest product with the learned potential PET-MAD and D3(BJ), 2 runs (97 atoms): 354 to 442 s each on 16 vCPUs (AMD EPYC, Intel Xeon)."]}